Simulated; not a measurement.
{"series": "Core-level shifts of the host's atoms around a guest on a site of Al next to a vacancy of O in α-Al₂O₃", "what_changes": "the guest and the charge, and with them at times the shape or the kind of site", "about": "These values are gathered from the members' own records, and the series may have further members that aren't given here. A pair of members is compared in the methods that have both. The methods disagree on it if two put it in opposite orders, each by more than any stated margin, and it's otherwise too close to tell if one is within that margin. Signs are counted likewise. A percentage is null where the mean size is within the margin. Agreement between methods doesn't show that they're right.", "quantities": [{"quantity": "the O 1s shift of any O that is bonded to H, or else of the defect's own O, or else of the one whose bonds it changes most, or if our count of bonds finds none, of the one within 5.5 Å that has the largest initial-state shift, against its own site in the perfect crystal (or, if it's on none, the mean of the sites), in eV", "methods_and_checks": ["Each is a ΔSCF shift in VASP, with a whole core hole, on r²SCAN's structure in a cell of 190 sites, and is positive for a higher binding energy. A small v is a vacancy. This method missed its lab check: r²SCAN's shifts of hosts' atoms were a mean 56% off those measured for the same bonds at surfaces, at interfaces and in films, mostly too large at charged defects and too small at neutral ones, and its shifts of guests were 89% off. That of Si–H in silicon had the wrong sign, and no metal's line was checked."], "members": [{"member": "C_Al–v_O(+1)", "note": "The O is on or near a site of its own, 1.3 Å from the nearest part of the defect, and has 1 C at 1.34 Å and 2 Al at 1.96 to 2.24 Å.", "r²SCAN": 1.97, "HSE06": 1.99, "PBEsol": 1.94}, {"member": "C_Al–v_O(+3)", "note": "The O is on or near a site of its own, 1.3 Å from the nearest part of the defect, and has 1 C at 1.29 Å and 2 Al at 2.00 to 2.01 Å.", "r²SCAN": 3.53, "HSE06": 3.56, "PBEsol": 3.37}, {"member": "Ca_Al–v_O(+1)", "note": "The O is on or near a site of its own, 2.5 Å from the nearest part of the defect, and has 3 Al at 1.82 to 1.90 Å and 1 Ca at 2.49 Å. Another O's initial-state shift in r²SCAN is the other way, +1.03 eV against this one's -0.46.", "r²SCAN": -0.49, "HSE06": -0.49, "PBEsol": -0.46}, {"member": "Ca_Al–v_O(-1)", "note": "The O is on or near a site of its own, 2.1 Å from the nearest part of the defect, and has 3 Al at 1.79 to 1.91 Å and 1 Ca at 2.10 Å.", "r²SCAN": -1.13, "HSE06": -1.11, "PBEsol": -1.07}, {"member": "Ga_Al–v_O(+2)", "note": "The O is on or near a site of its own, 1.9 Å from the nearest part of the defect, and has 1 Ga at 1.89 Å and 3 Al at 1.90 to 2.00 Å.", "r²SCAN": 1.1, "HSE06": 1.14, "PBEsol": 1.08}, {"member": "Ga_Al–v_O(-2)", "note": "The O is on or near a site of its own, 1.9 Å from the nearest part of the defect, and has 3 Al at 1.82 to 1.90 Å and 1 Ga at 2.15 Å.", "r²SCAN": -1.44, "HSE06": -1.42, "PBEsol": -1.39}, {"member": "Ga_Al–v_O(0)", "note": "The O is on or near a site of its own, 2.2 Å from the nearest part of the defect, and has 3 Al at 1.83 to 1.93 Å and 1 Ga at 2.17 Å. Another O's initial-state shift in r²SCAN is the other way, +0.39 eV against this one's -0.24.", "r²SCAN": -0.51, "HSE06": -0.49, "PBEsol": -0.49}, {"member": "Ge_Al–v_O(+1)", "note": "The O is on or near a site of its own, 1.9 Å from the nearest part of the defect, and has 3 Al at 1.87 to 1.98 Å and 1 Ge at 1.91 Å.", "r²SCAN": 0.41, "HSE06": 0.43, "PBEsol": 0.39}, {"member": "Ge_Al–v_O(-1)", "note": "The O is on or near a site of its own, 2.1 Å from the nearest part of the defect, and has 3 Al at 1.78 to 1.89 Å and 1 Ge at 2.14 Å.", "r²SCAN": -1.53, "HSE06": -1.51, "PBEsol": -1.42}, {"member": "Hf_Al–v_O(+1)", "note": "The O is on or near a site of its own, 2.0 Å from the nearest part of the defect, and has 3 Al at 1.86 to 1.99 Å and 1 Hf at 1.99 Å.", "r²SCAN": 0.61, "HSE06": 0.64, "PBEsol": 0.61}, {"member": "Hf_Al–v_O(-3)", "note": "The O is on or near a site of its own, 2.2 Å from the nearest part of the defect, and has 2 Al at 1.74 to 1.80 Å and 1 Hf at 2.17 Å.", "r²SCAN": -2.47, "HSE06": -2.45, "PBEsol": -2.34}, {"member": "La_Al–v_O(+2)", "note": "The O is on or near a site of its own, 2.6 Å from the nearest part of the defect, and has 4 Al at 1.85 to 2.16 Å and 1 La at 2.80 Å.", "r²SCAN": 0.64, "HSE06": 0.66, "PBEsol": 0.63}, {"member": "La_Al–v_O(0)", "note": "The O is on or near a site of its own, 2.6 Å from the nearest part of the defect, and has 3 Al at 1.83 to 1.92 Å and 1 La at 2.58 Å.", "r²SCAN": -0.68, "HSE06": -0.67, "PBEsol": -0.65}, {"member": "Mg_Al–v_O(+1)", "note": "The O is on or near a site of its own, 1.9 Å from the nearest part of the defect, and has 3 Al at 1.80 to 1.95 Å and 1 Mg at 1.91 Å. Another O's initial-state shift in r²SCAN is the other way, +0.91 eV against this one's -0.25.", "r²SCAN": -0.17, "HSE06": -0.16, "PBEsol": -0.15}, {"member": "Mg_Al–v_O(-1)", "note": "The O is on or near a site of its own, 2.0 Å from the nearest part of the defect, and has 3 Al at 1.81 to 1.92 Å and 1 Mg at 1.96 Å.", "r²SCAN": -0.94, "HSE06": -0.94, "PBEsol": -0.91}, {"member": "Si_Al–v_O(+1)", "note": "The O is on or near a site of its own, 1.8 Å from the nearest part of the defect, and has 1 Si at 1.80 Å and 3 Al at 1.89 to 2.06 Å.", "r²SCAN": 0.56, "HSE06": 0.55, "PBEsol": 0.55}, {"member": "Si_Al–v_O(-1)", "note": "The O is on or near a site of its own, 1.8 Å from the nearest part of the defect, and has 1 Si at 1.84 Å and 3 Al at 1.86 to 2.14 Å.", "r²SCAN": -0.03, "HSE06": -0.03, "PBEsol": -0.05}, {"member": "Y_Al–v_O(+2)", "note": "The O is on or near a site of its own, 1.8 Å from the nearest part of the defect, and has 3 Al at 1.78 to 1.94 Å and 1 Y at 2.18 Å.", "r²SCAN": 0.79, "HSE06": 0.82, "PBEsol": 0.78}, {"member": "Y_Al–v_O(0)", "note": "The O is on or near a site of its own, 2.4 Å from the nearest part of the defect, and has 3 Al at 1.83 to 1.93 Å and 1 Y at 2.44 Å.", "r²SCAN": -0.56, "HSE06": -0.54, "PBEsol": -0.53}, {"member": "Zn_Al–v_O(+1)", "note": "The O is on or near a site of its own, 2.1 Å from the nearest part of the defect, and has 3 Al at 1.80 to 1.97 Å and 1 Zn at 2.10 Å.", "r²SCAN": 0.1, "HSE06": 0.11, "PBEsol": 0.09}, {"member": "Zn_Al–v_O(-1)", "note": "The O is on or near a site of its own, 2.1 Å from the nearest part of the defect, and has 3 Al at 1.81 to 1.91 Å and 1 Zn at 2.06 Å.", "r²SCAN": -1.02, "HSE06": -1.0, "PBEsol": -0.98}], "agreement": {"margin": 0.1, "all methods": {"on_each_member's_sign": {"agree": 19, "disagree": 0, "too_close_to_tell": 2}, "on_each_pair's_order": {"agree": 200, "disagree": 0, "too_close_to_tell": 10}}, "HSE06 against r²SCAN": {"on_each_member's_sign": {"agree": 19, "disagree": 0, "too_close_to_tell": 2}, "on_each_pair's_order": {"agree": 202, "disagree": 0, "too_close_to_tell": 8}, "mean_difference": 0.0167, "mean_absolute_difference_as_percent_of_the_mean_size": 1.8, "mean_absolute_difference_in_changes_between_members_as_percent_of_their_mean_size": 0.9}, "PBEsol against r²SCAN": {"on_each_member's_sign": {"agree": 19, "disagree": 0, "too_close_to_tell": 2}, "on_each_pair's_order": {"agree": 200, "disagree": 0, "too_close_to_tell": 10}, "mean_difference": 0.0124, "mean_absolute_difference_as_percent_of_the_mean_size": 4.1, "mean_absolute_difference_in_changes_between_members_as_percent_of_their_mean_size": 4.1}}}, {"quantity": "the Al 2p shift of the defect's own Al, or else of the one whose bonds it changes most, or if our count of bonds finds none, of the one within 5.5 Å that has the largest initial-state shift, against its own site in the perfect crystal (or, if it's on none, the mean of the sites), in eV", "methods_and_checks": ["Each is a ΔSCF shift in VASP, with a whole core hole, on r²SCAN's structure in a cell of 190 sites, and is positive for a higher binding energy. A small v is a vacancy. This method missed its lab check: r²SCAN's shifts of hosts' atoms were a mean 56% off those measured for the same bonds at surfaces, at interfaces and in films, mostly too large at charged defects and too small at neutral ones, and its shifts of guests were 89% off. That of Si–H in silicon had the wrong sign, and no metal's line was checked. In our tests on a few gas molecules, the frozen core of this PAW file for Al put two Al 2p shifts a mean 0.15 eV (12%) off all-electron ΔSCF's in PySCF."], "members": [{"member": "C_Al–v_O(+1)", "note": "The Al is on or near a site of its own, 2.0 Å from the nearest part of the defect, and has 5 O at 1.81 to 1.94 Å. Another Al's initial-state shift in r²SCAN is the other way, -0.55 eV against this one's +0.89.", "r²SCAN": 0.77, "HSE06": 0.83, "PBEsol": 0.71}, {"member": "C_Al–v_O(+3)", "note": "The Al is on or near a site of its own, 2.1 Å from the nearest part of the defect, and has 5 O at 1.75 to 1.97 Å.", "r²SCAN": 1.62, "HSE06": 1.65, "PBEsol": 1.6}, {"member": "Ca_Al–v_O(+1)", "note": "The Al is on or near a site of its own, 2.1 Å from the nearest part of the defect, and has 5 O at 1.74 to 1.96 Å.", "r²SCAN": 0.77, "HSE06": 0.8, "PBEsol": 0.76}, {"member": "Ca_Al–v_O(-1)", "note": "The Al is on or near a site of its own, 1.8 Å from the nearest part of the defect, and has 5 O at 1.85 to 2.02 Å.", "r²SCAN": -1.32, "HSE06": -1.25, "PBEsol": -1.18}, {"member": "Ga_Al–v_O(+2)", "note": "The Al is on or near a site of its own, 2.2 Å from the nearest part of the defect, and has 5 O at 1.78 to 1.93 Å.", "r²SCAN": 1.04, "HSE06": 1.07, "PBEsol": 1.02}, {"member": "Ga_Al–v_O(-2)", "note": "The Al is on or near a site of its own, 2.3 Å from the nearest part of the defect, and has 5 O at 1.87 to 2.11 Å and 1 Ga at 2.33 Å.", "r²SCAN": -2.64, "HSE06": -2.59, "PBEsol": -2.47}, {"member": "Ga_Al–v_O(0)", "note": "The Al is on or near a site of its own, 1.9 Å from the nearest part of the defect, and has 5 O at 1.85 to 1.96 Å.", "r²SCAN": -0.14, "HSE06": -0.11, "PBEsol": -0.1}, {"member": "Ge_Al–v_O(+1)", "note": "The Al is on or near a site of its own, 2.0 Å from the nearest part of the defect, and has 5 O at 1.83 to 1.93 Å.", "r²SCAN": 0.49, "HSE06": 0.54, "PBEsol": 0.49}, {"member": "Ge_Al–v_O(-1)", "note": "The Al is on or near a site of its own, 1.8 Å from the nearest part of the defect, and has 5 O at 1.86 to 2.01 Å.", "r²SCAN": -1.4, "HSE06": -1.35, "PBEsol": -1.27}, {"member": "Hf_Al–v_O(+1)", "note": "The Al is on or near a site of its own, 1.9 Å from the nearest part of the defect, and has 5 O at 1.84 to 1.99 Å.", "r²SCAN": -0.28, "HSE06": -0.22, "PBEsol": -0.21}, {"member": "Hf_Al–v_O(-3)", "note": "The Al is on or near a site of its own, 1.3 Å from the nearest part of the defect, and has 3 O at 1.93 to 2.35 Å and 1 Hf at 2.51 Å.", "r²SCAN": -3.91, "HSE06": -3.74, "PBEsol": -3.6}, {"member": "La_Al–v_O(+2)", "note": "The Al is on or near a site of its own, 2.2 Å from the nearest part of the defect, and has 5 O at 1.75 to 1.94 Å.", "r²SCAN": 0.87, "HSE06": 0.91, "PBEsol": 0.84}, {"member": "La_Al–v_O(0)", "note": "The Al is on or near a site of its own, 1.9 Å from the nearest part of the defect, and has 5 O at 1.83 to 2.03 Å.", "r²SCAN": -1.01, "HSE06": -0.95, "PBEsol": -0.9}, {"member": "Mg_Al–v_O(+1)", "note": "The Al is on or near a site of its own, 2.2 Å from the nearest part of the defect, and has 5 O at 1.78 to 1.94 Å.", "r²SCAN": 0.72, "HSE06": 0.76, "PBEsol": 0.71}, {"member": "Mg_Al–v_O(-1)", "note": "The Al is on or near a site of its own, 1.7 Å from the nearest part of the defect, and has 5 O at 1.88 to 2.08 Å.", "r²SCAN": -1.11, "HSE06": -1.04, "PBEsol": -0.99}, {"member": "Si_Al–v_O(+1)", "note": "The Al is on or near a site of its own, 1.9 Å from the nearest part of the defect, and has 5 O at 1.85 to 1.96 Å.", "r²SCAN": 0.19, "HSE06": 0.25, "PBEsol": 0.22}, {"member": "Si_Al–v_O(-1)", "note": "The Al is on or near a site of its own, 2.0 Å from the nearest part of the defect, and has 5 O at 1.87 to 2.07 Å and 1 Si at 2.34 Å.", "r²SCAN": -1.83, "HSE06": -1.79, "PBEsol": -1.71}, {"member": "Y_Al–v_O(+2)", "note": "The Al is on or near a site of its own, 2.2 Å from the nearest part of the defect, and has 5 O at 1.76 to 1.93 Å.", "r²SCAN": 0.85, "HSE06": 0.9, "PBEsol": 0.84}, {"member": "Y_Al–v_O(0)", "note": "The Al is on or near a site of its own, 1.9 Å from the nearest part of the defect, and has 5 O at 1.84 to 2.01 Å.", "r²SCAN": -0.89, "HSE06": -0.83, "PBEsol": -0.78}, {"member": "Zn_Al–v_O(+1)", "note": "The Al is on or near a site of its own, 2.1 Å from the nearest part of the defect, and has 5 O at 1.79 to 1.94 Å.", "r²SCAN": 0.74, "HSE06": 0.78, "PBEsol": 0.72}, {"member": "Zn_Al–v_O(-1)", "note": "The Al is on or near a site of its own, 2.0 Å from the nearest part of the defect, and has 5 O at 1.80 to 2.00 Å.", "r²SCAN": -0.64, "HSE06": -0.59, "PBEsol": -0.59}], "agreement": {"margin": 0.1, "all methods": {"on_each_member's_sign": {"agree": 20, "disagree": 0, "too_close_to_tell": 1}, "on_each_pair's_order": {"agree": 197, "disagree": 0, "too_close_to_tell": 13}}, "HSE06 against r²SCAN": {"on_each_member's_sign": {"agree": 21, "disagree": 0}, "on_each_pair's_order": {"agree": 197, "disagree": 0, "too_close_to_tell": 13}, "mean_difference": 0.0543, "mean_absolute_difference_as_percent_of_the_mean_size": 4.9, "mean_absolute_difference_in_changes_between_members_as_percent_of_their_mean_size": 1.6}, "PBEsol against r²SCAN": {"on_each_member's_sign": {"agree": 20, "disagree": 0, "too_close_to_tell": 1}, "on_each_pair's_order": {"agree": 197, "disagree": 0, "too_close_to_tell": 13}, "mean_difference": 0.0581, "mean_absolute_difference_as_percent_of_the_mean_size": 6.8, "mean_absolute_difference_in_changes_between_members_as_percent_of_their_mean_size": 6.4}}}]}